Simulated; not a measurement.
{"material": "Pnma TaVO₅(101) on R-3m MgB₉N(10-11)", "family": "junctions of semiconductors and insulators", "design": {"substrate": "MgB9N", "film": "TaVO5", "fit": 1}, "method": "One abrupt interface between two stoichiometric slabs in vacuum, at 0 K, with the film strained to the substrate. Indices are on the axes of each space group's standard setting. Each crystal was relaxed beforehand in r²SCAN+rVV10 in VASP. The learned potential PET-MAD ranked its faces and endings, and with D3 chose the arrangement, and but for magnetic metals and some other magnets set the film's thinning and inner displacements and each slab's far face, which DFT holds as they are. r²SCAN+rVV10 in our DFT code (PAW, 480 eV, dipole correction) relaxed up to 6 Å on each side of the interface, and the same atoms of each slab alone, for up to three pairs of endings. The values are those of the pair with the highest work of separation less the cost of its two cuts, which is the potential's less what the bare slabs gain in DFT. Band edges are those of the unstrained bulk crystals in HSE06, plus any spin–orbit shift from r²SCAN in VASP, lined up by the atoms' potentials in each slab's middle, and followed to the interface along any field there.", "check_against_measurements": {"summary": "The valence offsets were compared with published measurements on 103 pairs, whatever face was measured, and the conduction offsets on 40, many of them derived from measured gaps. They were 0.91 and 0.93 eV off (root mean square). Half of the valence offsets were within 0.38 eV, but 19 missed by over 1 eV, and the worst by 3.9 eV. Sorted afterwards, those with a face that is said to be made neutral by a partly filled plane, or with a warning of a field, did no better than predicting no change, and those with a gap of over 6 eV were about 1.2 eV off. The work and the dipole are unchecked. About a fifth of the library was added after this comparison: most of its magnets, ordered alloys and semimetals, every crystal of over 24 atoms, and those with Pr, Nd or a noble gas.", "properties": {"valence offset": {"bar": "missed, with a mean error in a change of 0.92 eV, against a bar of 0.35 and 1.76 for predicting no change", "least_change_taken_as_resolved": "0.95 eV"}, "conduction offset": {"bar": "missed, with a mean error in a change of 0.70 eV, against a bar of 0.35 and 1.42 for predicting no change", "least_change_taken_as_resolved": "0.95 eV"}}}, "known_limit": "Our DFT code often warns that a k-mesh, which is shifted off Γ, lacks the crystal's symmetry. For 107 bulk crystals with that warning, the HSE06 gaps were within 0.1 eV of VASP's. Its effect on the slabs is untested.", "warnings": ["Only those faces of TaVO₅ that have small cells were tried, so it may have one of lower energy.", "Nothing tests how far the two crystals would react in time, or whether this interface could be grown. Other faces, endings or oxygen contents can give very different values."], "caution": "Some of these results are doubtful; see the notes after them.", "substrate": {"formula": "MgB9N", "space_group": "R-3m", "lattice_lengths_A": [5.476, 5.476, 19.963], "face": "(10-11)", "cells_in_the_ending": 1, "outer_planes_before_relaxing": "MgB₅, B₃N at 0.9 Å, B at 1.0 Å, B₄ at 2.3 Å", "on_the_relaxed_bare_face": "each element's outermost atom lies at a depth of 0.0 Å for B, 0.2 Å for Mg and 0.5 Å for N", "hse06_gap_eV": 2.35, "r2scan_rvv10_gap_without_spin_orbit_coupling_eV": 1.86, "spin_orbit_coupling_included": false, "bare_ionisation_energy_eV": 5.75, "bare_electron_affinity_eV": 3.4}, "film": {"formula": "TaVO5", "space_group": "Pnma", "lattice_lengths_A": [11.886, 5.54, 6.951], "face": "(101)", "cells_in_the_ending": 1, "outer_planes_before_relaxing": "O, O₂ at 0.4 Å, V at 1.4 Å, V at 1.7 Å", "on_the_relaxed_bare_face": "each element's outermost atom lies at a depth of 0.0 Å for O, 1.1 Å for V and 1.3 Å for Ta", "note": "The lattice lengths are the unstrained crystal's, and the bare levels the strained film's.", "hse06_gap_eV": 3.5, "r2scan_rvv10_gap_without_spin_orbit_coupling_eV": 2.52, "spin_orbit_coupling_included": true, "bare_ionisation_energy_eV": 8.46, "bare_electron_affinity_eV": 4.96}, "fit": "1 cell of TaVO₅(101) on 2 of MgB₉N(10-11), with [010] along [1-210], in 74.9 Å² and 260 atoms; the film is strained by −0.7% and −1.1% in the plane and +0.9% along its normal", "values": {"valence_offset_eV": -2.97, "conduction_offset_eV": -1.83, "work_of_separation_J_per_m2": 2.04, "shortest_distance_across_A": 1.47, "interface_dipole_eV": -0.27, "alignment": "staggered (type II), with the lower conduction edge in TaVO₅ and the higher valence edge in MgB₉N"}, "standard_errors": {"valence_offset_eV": 0.08, "conduction_offset_eV": 0.08, "interface_dipole_eV": 0.08}, "definitions": {"valence_offset_eV": "The film's valence edge less the substrate's.", "conduction_offset_eV": "The film's conduction edge less the substrate's.", "work_of_separation_J_per_m2": "The energy to part the interface into two relaxed slabs, with the film still strained.", "shortest_distance_across_A": "The shortest distance between an atom of the substrate and one of the film.", "interface_dipole_eV": "How far joining raises the film's levels against the substrate's, from where a common vacuum level puts them.", "standard_errors": "Rough allowances for tied endings, a field in a slab, charge in r²SCAN's bands or a semimetal's gap on the k-mesh. They aren't statistical, and leave out the method's own error."}, "search": ["the learned potential PET-MAD, with D3's dispersion, relaxed 32 placings of 2 pairs of endings, and has a work of separation of 2.07 J/m² for this one", "MgB₉N ends, before relaxing and in one cell of its face, in MgB₅, B₃N at 0.9 Å, B at 1.0 Å, B₄ at 2.3 Å", "TaVO₅ ends, before relaxing and in one cell of its face, in O, O₂ at 0.4 Å, V at 1.4 Å, V at 1.7 Å"], "other_endings": ["in the same DFT with MgB₉N ending in B₄, N at 0.3 Å, MgB₅ at 0.9 Å, MgB₅ at 2.5 Å, which ranks 0.73 J/m² behind: valence offset −2.80 eV, conduction offset −1.66 eV, dipole +0.02 eV and work of separation 1.10 J/m², with a bare ionisation energy of 5.64 eV for MgB₉N and O–B nearest across (its joined cell's furthest atom, of O, moved 0.88 Å; less sure, for a field in a slab, states deep in a bare slab's gap and a rearranged bare slab)"], "bonding": "shortest distance across 1.47 Å (O–B, the film's atom first); contacts within 1.17 times their covalent radii and 0.7 Å of both atoms' shortest: O–B 6.7 per nm² at 1.47–1.62 Å, O–Mg 4.0 per nm² at 1.92–2.03 Å, V–B 2.7 per nm² at 2.17–2.31 Å, Ta–B 5.3 per nm² at 2.38–2.71 Å", "structure": {"cell_A": [[5.476, 0.0, 0.0], [0.0, 13.679, 0.0], [0.0, 0.0, 50.4]], "symbols": "B B B B B Mg N B B B B B B B B N Mg B B B B B B B B B B Mg N B B B B B B B B N Mg B B B B B B B B B B Mg N B B B B B B B B N Mg B B B B B B B B B B Mg N B B B B B B B B N Mg B B B B B B B B B B Mg N B B B B B B B B N Mg B B B B B B B B B B Mg N B B B B B B B B N Mg B B B B B B B B B B Mg N B B B B B B B B N Mg B B B B B B B B B B Mg N B B B B B B B B N Mg B B B B B O O O V V O O O O Ta O Ta O O O O Ta O Ta O O O O V V O O O O O O V V O O O O Ta O Ta O O O O Ta O Ta O O O O V V O O O O O O V V O O O O Ta O Ta O O O O Ta O Ta O O O O V V O O O", "substrate_atoms": 176, "positions_from_the_learned_potential_A": [[2.74, 3.96, 7.33], [4.13, 2.94, 7.38], [1.35, 2.94, 7.38], [3.56, 1.24, 7.43], [1.91, 1.24, 7.43], [5.47, 5.53, 7.57], [0.0, 3.39, 7.87], [2.74, 5.51, 7.93], [4.62, 0.16, 8.1], [0.85, 0.16, 8.1], [2.74, 2.5, 8.32], [0.0, 3.46, 9.41], [3.6, 5.85, 9.45], [1.88, 5.85, 9.45], [0.0, 0.51, 9.6], [2.74, 2.56, 9.82], [2.74, 0.52, 10.15], [4.59, 4.76, 10.29], [0.88, 4.76, 10.29], [4.02, 3.06, 10.4], [1.45, 3.06, 10.4], [0.0, 1.99, 10.43], [0.0, 5.1, 11.79], [1.45, 4.06, 11.85], [4.02, 4.06, 11.85], [0.89, 2.36, 11.92], [4.59, 2.36, 11.92], [2.74, 6.59, 12.01], [2.74, 4.56, 12.49], [0.0, 6.58, 12.6], [1.87, 1.27, 12.76], [3.61, 1.27, 12.76], [0.0, 3.63, 12.81], [2.74, 4.57, 14.01], [3.61, 0.09, 14.07], [1.87, 0.09, 14.07], [2.74, 1.61, 14.23], [0.0, 3.64, 14.34], [0.0, 1.61, 14.82], [1.85, 5.84, 14.91], [3.62, 5.84, 14.91], [1.28, 4.14, 14.98], [4.19, 4.14, 14.98], [2.74, 3.1, 15.04], [2.74, 6.2, 16.4], [4.19, 5.15, 16.46], [1.28, 5.15, 16.46], [3.62, 3.45, 16.53], [1.85, 3.45, 16.53], [2.74, 0.85, 16.62], [5.48, 5.66, 17.11], [0.0, 0.84, 17.22], [4.6, 2.36, 17.37], [0.87, 2.36, 17.37], [2.74, 4.72, 17.43], [5.48, 5.67, 18.63], [0.87, 1.19, 18.68], [4.6, 1.19, 18.68], [0.0, 2.71, 18.84], [2.74, 4.73, 18.95], [2.74, 2.71, 19.43], [1.85, 0.1, 19.52], [3.62, 0.1, 19.52], [4.02, 5.24, 19.59], [1.45, 5.24, 19.59], [0.0, 4.19, 19.65], [2.74, 0.45, 21.02], [1.45, 6.23, 21.03], [4.03, 6.23, 21.04], [0.88, 4.53, 21.14], [4.59, 4.53, 21.14], [5.46, 1.96, 21.58], [2.74, 6.75, 21.6], [2.75, 1.91, 21.84], [1.87, 3.43, 21.96], [3.59, 3.43, 21.94], [0.0, 5.83, 22.02], [2.73, 6.79, 23.09], [3.58, 2.31, 23.34], [1.85, 2.31, 23.31], [2.71, 3.78, 23.38], [0.0, 6.04, 23.47], [4.37, 3.57, 25.28], [4.66, 1.26, 24.12], [0.83, 1.25, 24.12], [1.31, 6.37, 24.08], [4.22, 6.45, 24.08], [2.68, 5.29, 24.02], [0.0, 10.8, 7.33], [1.39, 9.78, 7.38], [4.09, 9.78, 7.38], [0.83, 8.08, 7.43], [4.65, 8.08, 7.43], [2.73, 12.37, 7.57], [2.74, 10.23, 7.87], [0.0, 12.35, 7.93], [1.89, 7.0, 8.1], [3.59, 7.0, 8.1], [0.0, 9.34, 8.32], [2.74, 10.3, 9.41], [0.87, 12.69, 9.45], [4.61, 12.69, 9.45], [2.74, 7.35, 9.6], [0.0, 9.4, 9.82], [0.0, 7.36, 10.15], [1.85, 11.6, 10.29], [3.62, 11.6, 10.29], [1.29, 9.9, 10.4], [4.19, 9.9, 10.4], [2.74, 8.83, 10.43], [2.74, 11.94, 11.79], [4.19, 10.9, 11.85], [1.28, 10.9, 11.85], [3.62, 9.2, 11.92], [1.85, 9.2, 11.92], [5.48, 13.43, 12.01], [5.48, 11.4, 12.49], [2.74, 13.42, 12.6], [4.6, 8.11, 12.76], [0.87, 8.11, 12.76], [2.74, 10.47, 12.81], [5.48, 11.41, 14.01], [0.87, 6.93, 14.07], [4.6, 6.93, 14.07], [0.0, 8.45, 14.23], [2.74, 10.48, 14.34], [2.74, 8.45, 14.82], [4.59, 12.68, 14.91], [0.89, 12.68, 14.91], [4.02, 10.98, 14.98], [1.45, 10.98, 14.98], [0.0, 9.94, 15.04], [0.0, 13.04, 16.4], [1.45, 11.99, 16.46], [4.02, 11.99, 16.46], [0.89, 10.29, 16.53], [4.59, 10.29, 16.53], [5.48, 7.69, 16.62], [2.74, 12.5, 17.11], [2.74, 7.68, 17.22], [1.87, 9.2, 17.37], [3.61, 9.2, 17.37], [0.0, 11.56, 17.43], [2.74, 12.51, 18.63], [3.61, 8.03, 18.68], [1.87, 8.03, 18.68], [2.74, 9.55, 18.84], [0.0, 11.57, 18.95], [0.0, 9.55, 19.43], [4.59, 6.94, 19.52], [0.89, 6.94, 19.52], [1.28, 12.08, 19.59], [4.19, 12.08, 19.59], [2.74, 11.03, 19.65], [5.48, 7.3, 20.99], [4.19, 13.08, 21.08], [1.28, 13.07, 21.09], [3.62, 11.38, 21.15], [1.86, 11.37, 21.15], [2.75, 8.75, 21.21], [5.46, 13.54, 21.74], [0.01, 8.78, 21.79], [4.63, 10.3, 21.97], [0.88, 10.27, 21.97], [2.74, 12.68, 22.06], [5.47, 13.6, 23.26], [0.85, 9.11, 23.29], [4.62, 9.12, 23.27], [0.03, 10.6, 23.48], [2.73, 12.75, 23.58], [2.79, 10.56, 23.74], [1.89, 8.03, 24.02], [3.56, 8.06, 23.99], [3.99, 13.2, 24.31], [1.45, 13.3, 24.15], [0.05, 12.1, 24.16], [5.18, 11.48, 43.07], [0.66, 5.51, 42.93], [2.22, 4.7, 41.01], [0.67, 4.88, 41.45], [5.38, 11.73, 41.54], [5.39, 3.07, 41.62], [0.03, 13.57, 41.3], [3.99, 11.1, 40.7], [1.34, 10.83, 41.0], [5.32, 1.6, 40.56], [5.39, 6.17, 40.29], [2.61, 9.92, 39.86], [3.77, 1.68, 39.57], [4.01, 8.63, 39.75], [1.32, 8.57, 39.49], [1.13, 1.85, 39.3], [5.32, 7.44, 38.98], [2.57, 10.75, 38.21], [2.61, 1.97, 38.03], [3.76, 6.48, 38.06], [1.05, 6.13, 37.92], [2.71, 3.82, 38.0], [2.6, 13.58, 37.98], [2.53, 5.52, 37.46], [2.61, 12.14, 37.12], [5.34, 8.34, 37.0], [3.97, 1.84, 36.6], [1.26, 1.84, 36.6], [4.0, 12.03, 36.18], [1.23, 12.03, 36.18], [2.61, 5.53, 35.76], [5.35, 1.76, 35.63], [5.36, 8.41, 35.31], [5.35, 0.3, 34.76], [5.35, 10.04, 34.78], [3.98, 7.65, 34.69], [1.27, 7.68, 34.69], [5.35, 11.99, 34.67], [5.35, 3.02, 34.45], [2.62, 6.36, 33.95], [3.98, 12.03, 33.36], [3.98, 5.19, 33.35], [1.25, 5.19, 33.36], [1.24, 12.03, 33.36], [5.35, 4.02, 32.77], [2.61, 7.35, 32.26], [2.61, 12.07, 32.05], [3.99, 2.72, 32.03], [1.22, 2.71, 32.03], [2.62, 0.34, 31.93], [2.62, 10.08, 31.97], [2.61, 1.97, 31.41], [2.61, 8.62, 31.1], [5.36, 4.85, 30.96], [3.97, 12.03, 30.54], [1.26, 12.03, 30.54], [4.0, 8.54, 30.13], [1.23, 8.54, 30.13], [2.72, 1.79, 29.69], [5.34, 11.99, 29.56], [5.32, 4.88, 29.28], [5.23, 10.47, 28.83], [5.38, 6.53, 28.77], [3.89, 4.12, 28.81], [1.17, 3.86, 28.71], [5.36, 8.51, 28.72], [5.27, 13.15, 28.17], [2.59, 2.77, 28.04], [4.11, 8.42, 27.23], [4.27, 1.96, 27.17], [1.54, 1.37, 27.16], [1.16, 8.97, 27.3], [5.39, 0.62, 26.64], [2.71, 3.75, 26.37], [2.54, 8.25, 26.31], [3.81, 13.05, 25.81], [2.41, 11.87, 27.97], [2.77, 10.35, 25.72], [2.11, 6.55, 27.09], [2.49, 11.92, 26.4], [1.77, 5.24, 25.99], [3.68, 5.61, 25.13], [0.27, 4.59, 26.19], [0.91, 12.56, 25.45]], "relaxed_positions_A": [[2.74, 3.96, 7.33], [4.13, 2.94, 7.38], [1.35, 2.94, 7.38], [3.56, 1.24, 7.43], [1.91, 1.24, 7.43], [5.47, 5.53, 7.57], [0.0, 3.39, 7.87], [2.74, 5.51, 7.93], [4.62, 0.16, 8.1], [0.85, 0.16, 8.1], [2.74, 2.5, 8.32], [0.0, 3.46, 9.41], [3.6, 5.85, 9.45], [1.88, 5.85, 9.45], [0.0, 0.51, 9.6], [2.74, 2.56, 9.82], [2.74, 0.52, 10.15], [4.59, 4.76, 10.29], [0.88, 4.76, 10.29], [4.02, 3.06, 10.4], [1.45, 3.06, 10.4], [0.0, 1.99, 10.43], [0.0, 5.1, 11.79], [1.45, 4.06, 11.85], [4.02, 4.06, 11.85], [0.89, 2.36, 11.92], [4.59, 2.36, 11.92], [2.74, 6.59, 12.01], [2.74, 4.56, 12.49], [0.0, 6.58, 12.6], [1.87, 1.27, 12.76], [3.61, 1.27, 12.76], [0.0, 3.63, 12.81], [2.74, 4.57, 14.01], [3.61, 0.09, 14.07], [1.87, 0.09, 14.07], [2.74, 1.61, 14.23], [0.0, 3.64, 14.34], [0.0, 1.61, 14.82], [1.85, 5.84, 14.91], [3.62, 5.84, 14.91], [1.28, 4.14, 14.98], [4.19, 4.14, 14.98], [2.74, 3.1, 15.04], [2.74, 6.2, 16.4], [4.19, 5.15, 16.46], [1.28, 5.15, 16.46], [3.62, 3.45, 16.53], [1.85, 3.45, 16.53], [2.74, 0.85, 16.62], [5.48, 5.66, 17.11], [0.0, 0.84, 17.22], [4.6, 2.36, 17.37], [0.87, 2.36, 17.37], [2.74, 4.72, 17.43], [5.48, 5.67, 18.63], [0.87, 1.19, 18.68], [4.6, 1.19, 18.68], [0.0, 2.71, 18.84], [2.74, 4.73, 18.95], [2.74, 2.71, 19.43], [1.85, 0.1, 19.52], [3.62, 0.1, 19.52], [4.02, 5.24, 19.59], [1.45, 5.24, 19.59], [0.0, 4.19, 19.65], [2.73, 0.46, 21.03], [1.44, 6.25, 21.05], [4.02, 6.24, 21.05], [0.89, 4.54, 21.15], [4.59, 4.54, 21.14], [5.48, 2.02, 21.63], [2.73, 6.76, 21.63], [2.76, 1.92, 21.86], [1.87, 3.46, 22.0], [3.6, 3.44, 21.95], [-0.0, 5.83, 22.04], [2.7, 6.79, 23.11], [3.59, 2.3, 23.36], [1.87, 2.32, 23.34], [2.75, 3.81, 23.41], [-0.02, 5.97, 23.55], [4.45, 3.82, 25.03], [4.68, 1.26, 24.19], [0.85, 1.24, 24.16], [1.28, 6.37, 24.15], [4.22, 6.5, 24.08], [2.71, 5.34, 24.08], [0.0, 10.8, 7.33], [1.39, 9.78, 7.38], [4.09, 9.78, 7.38], [0.83, 8.08, 7.43], [4.65, 8.08, 7.43], [2.73, 12.37, 7.57], [2.74, 10.23, 7.87], [0.0, 12.35, 7.93], [1.89, 7.0, 8.1], [3.59, 7.0, 8.1], [0.0, 9.34, 8.32], [2.74, 10.3, 9.41], [0.87, 12.69, 9.45], [4.61, 12.69, 9.45], [2.74, 7.35, 9.6], [0.0, 9.4, 9.82], [0.0, 7.36, 10.15], [1.85, 11.6, 10.29], [3.62, 11.6, 10.29], [1.29, 9.9, 10.4], [4.19, 9.9, 10.4], [2.74, 8.83, 10.43], [2.74, 11.94, 11.79], [4.19, 10.9, 11.85], [1.28, 10.9, 11.85], [3.62, 9.2, 11.92], [1.85, 9.2, 11.92], [5.48, 13.43, 12.01], [5.48, 11.4, 12.49], [2.74, 13.42, 12.6], [4.6, 8.11, 12.76], [0.87, 8.11, 12.76], [2.74, 10.47, 12.81], [5.48, 11.41, 14.01], [0.87, 6.93, 14.07], [4.6, 6.93, 14.07], [0.0, 8.45, 14.23], [2.74, 10.48, 14.34], [2.74, 8.45, 14.82], [4.59, 12.68, 14.91], [0.89, 12.68, 14.91], [4.02, 10.98, 14.98], [1.45, 10.98, 14.98], [0.0, 9.94, 15.04], [0.0, 13.04, 16.4], [1.45, 11.99, 16.46], [4.02, 11.99, 16.46], [0.89, 10.29, 16.53], [4.59, 10.29, 16.53], [5.48, 7.69, 16.62], [2.74, 12.5, 17.11], [2.74, 7.68, 17.22], [1.87, 9.2, 17.37], [3.61, 9.2, 17.37], [0.0, 11.56, 17.43], [2.74, 12.51, 18.63], [3.61, 8.03, 18.68], [1.87, 8.03, 18.68], [2.74, 9.55, 18.84], [0.0, 11.57, 18.95], [0.0, 9.55, 19.43], [4.59, 6.94, 19.52], [0.89, 6.94, 19.52], [1.28, 12.08, 19.59], [4.19, 12.08, 19.59], [2.74, 11.03, 19.65], [5.47, 7.3, 21.0], [4.19, 13.1, 21.08], [1.28, 13.09, 21.1], [3.64, 11.4, 21.15], [1.87, 11.38, 21.16], [2.76, 8.77, 21.17], [5.46, 13.56, 21.77], [-0.0, 8.78, 21.81], [4.64, 10.32, 21.97], [0.89, 10.27, 21.98], [2.75, 12.68, 22.05], [5.46, 13.57, 23.3], [0.82, 9.09, 23.32], [4.61, 9.15, 23.28], [0.04, 10.62, 23.47], [2.76, 12.74, 23.6], [2.75, 10.53, 23.7], [1.88, 8.02, 24.0], [3.51, 8.1, 23.96], [3.98, 13.22, 24.34], [1.5, 13.32, 24.18], [0.14, 12.11, 24.21], [5.22, 11.39, 43.03], [0.7, 5.43, 42.89], [2.26, 4.61, 40.97], [0.71, 4.8, 41.41], [5.42, 11.64, 41.5], [5.43, 2.98, 41.58], [0.07, 13.48, 41.26], [4.03, 11.02, 40.66], [1.38, 10.75, 40.96], [5.36, 1.52, 40.52], [5.43, 6.09, 40.25], [2.65, 9.84, 39.82], [3.81, 1.6, 39.53], [4.04, 8.55, 39.71], [1.36, 8.49, 39.45], [1.17, 1.77, 39.26], [5.35, 7.36, 38.94], [2.61, 10.67, 38.17], [2.65, 1.89, 37.99], [3.8, 6.39, 38.02], [1.08, 6.05, 37.88], [2.74, 3.74, 37.96], [2.64, 13.5, 37.94], [2.57, 5.44, 37.42], [2.65, 12.05, 37.08], [5.38, 8.26, 36.96], [4.01, 1.76, 36.56], [1.3, 1.76, 36.56], [4.03, 11.94, 36.14], [1.27, 11.94, 36.14], [2.65, 5.45, 35.72], [5.39, 1.68, 35.59], [5.39, 8.32, 35.27], [5.39, 0.22, 34.72], [5.39, 9.96, 34.74], [4.02, 7.57, 34.65], [1.31, 7.59, 34.65], [5.39, 11.91, 34.63], [5.38, 2.94, 34.41], [2.65, 6.27, 33.91], [4.02, 11.95, 33.32], [4.02, 5.11, 33.31], [1.28, 5.1, 33.32], [1.28, 11.95, 33.32], [5.39, 3.94, 32.73], [2.65, 7.27, 32.22], [2.65, 11.98, 32.01], [4.03, 2.64, 31.99], [1.26, 2.62, 31.99], [2.65, 0.25, 31.89], [2.65, 9.99, 31.93], [2.65, 1.89, 31.37], [2.65, 8.54, 31.06], [5.4, 4.76, 30.92], [4.01, 11.95, 30.5], [1.3, 11.95, 30.5], [4.03, 8.46, 30.09], [1.27, 8.46, 30.09], [2.71, 1.76, 29.66], [5.38, 11.89, 29.51], [5.32, 4.8, 29.23], [5.24, 10.38, 28.77], [5.35, 6.45, 28.77], [3.88, 4.07, 28.82], [1.17, 3.83, 28.62], [5.4, 8.42, 28.63], [5.35, 13.04, 28.15], [2.61, 2.71, 27.95], [4.19, 8.27, 27.15], [4.27, 1.78, 27.31], [1.54, 1.35, 27.1], [1.23, 8.93, 27.29], [5.39, 0.55, 26.61], [2.91, 3.72, 26.36], [2.56, 8.1, 26.28], [3.85, 12.94, 25.81], [2.49, 11.76, 27.96], [2.8, 10.25, 25.69], [2.05, 6.52, 27.26], [2.53, 11.8, 26.39], [1.87, 5.24, 26.08], [3.64, 5.83, 25.26], [0.37, 4.55, 26.13], [0.95, 12.51, 25.48]], "largest_force_eV_per_A": 0.051}, "notes_on_the_results": {"warnings": ["The slab of MgB₉N carries a field, by which its levels are put 0.50 eV higher at the interface than in its middle. The values are less sure for that.", "Alone, the slab of MgB₉N has states deep in its gap, as a face that isn't fully reconstructed does. Its bare levels, the dipole and the work may therefore be far from a real surface's, and so may the line-up where the crystals hardly bond.", "Alone, the slab of TaVO₅ has states deep in its gap, as a face that isn't fully reconstructed does. Its bare levels, the dipole and the work may therefore be far from a real surface's, and so may the line-up where the crystals hardly bond.", "The joined cell has rearranged, moving an atom of Mg in MgB₉N by 1.4 Å and an atom of O in TaVO₅ by 2.6 Å, and another search could end elsewhere.", "The crystals have begun to react or mix, and the values include that. These atoms have lost at least half of their shortest bonds to their own crystal, and are bonded to the other: 1 Mg of MgB₉N (from N to O) and 1 O of TaVO₅ (from Ta to Mg).", "Alone, the slab of TaVO₅ has rearranged, moving an atom of O by 2.8 Å. Its bare levels are that slab's, and the work is measured against it."]}, "run_times": ["structure search with the learned potential PET-MAD and D3 (260 atoms): 1,028 s on 16 vCPUs (AMD EPYC).", "r²SCAN+rVV10 potentials and edges of a bulk crystal in our DFT code, 2 runs (22 to 28 atoms): 4 to 12 s each on 16 vCPUs (AMD EPYC, Intel Xeon).", "HSE06 band edges of a bulk crystal in our DFT code (22 atoms): 10 s on 16 vCPUs (Intel Xeon).", "HSE06 band edges of a bulk crystal in our DFT code (28 atoms): 8 s on 60 vCPUs (AMD EPYC).", "r²SCAN+rVV10 relaxation of a slab in our DFT code, 5 runs (84 to 260 atoms): 119 to 984 s each on 16 vCPUs (AMD EPYC, Intel Xeon).", "r²SCAN+rVV10 single point of a slab in our DFT code, 5 runs (84 to 260 atoms): 49 to 274 s each on 16 vCPUs (AMD EPYC, Intel Xeon)."]}